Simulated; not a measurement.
{"material": "Pnnm RuAs₂(010) on F-43m SiGe(110)", "family": "junctions of semiconductors and insulators", "design": {"substrate": "SiGe", "film": "RuAs2", "fit": 1}, "method": "One abrupt interface between two stoichiometric slabs in vacuum, at 0 K, with the film strained to the substrate. Indices are on the axes of each space group's standard setting. Each crystal was relaxed beforehand in r²SCAN+rVV10 in VASP. The learned potential PET-MAD ranked its faces and endings, and with D3 chose the arrangement, and but for magnetic metals and some other magnets set the film's thinning and inner displacements and each slab's far face, which DFT holds as they are. r²SCAN+rVV10 in our DFT code (PAW, 480 eV, dipole correction) relaxed up to 6 Å on each side of the interface, and the same atoms of each slab alone, for up to three pairs of endings. The values are those of the pair with the highest work of separation less the cost of its two cuts, which is the potential's less what the bare slabs gain in DFT. Band edges are those of the unstrained bulk crystals in HSE06, plus any spin–orbit shift from r²SCAN in VASP, lined up by the atoms' potentials in each slab's middle, and followed to the interface along any field there.", "check_against_measurements": {"summary": "The valence offsets were compared with published measurements on 103 pairs, whatever face was measured, and the conduction offsets on 40, many of them derived from measured gaps. They were 0.91 and 0.93 eV off (root mean square). Half of the valence offsets were within 0.38 eV, but 19 missed by over 1 eV, and the worst by 3.9 eV. Sorted afterwards, those with a face that is said to be made neutral by a partly filled plane, or with a warning of a field, did no better than predicting no change, and those with a gap of over 6 eV were about 1.2 eV off. The work and the dipole are unchecked. About a fifth of the library was added after this comparison: most of its magnets, ordered alloys and semimetals, every crystal of over 24 atoms, and those with Pr, Nd or a noble gas.", "properties": {"valence offset": {"bar": "missed, with a mean error in a change of 0.92 eV, against a bar of 0.35 and 1.76 for predicting no change", "least_change_taken_as_resolved": "0.95 eV"}, "conduction offset": {"bar": "missed, with a mean error in a change of 0.70 eV, against a bar of 0.35 and 1.42 for predicting no change", "least_change_taken_as_resolved": "0.95 eV"}}}, "known_limit": "Our DFT code often warns that a k-mesh, which is shifted off Γ, lacks the crystal's symmetry. For 107 bulk crystals with that warning, the HSE06 gaps were within 0.1 eV of VASP's. Its effect on the slabs is untested.", "warnings": ["Nothing tests how far the two crystals would react in time, or whether this interface could be grown. Other faces, endings or oxygen contents can give very different values."], "caution": "Some of these results are doubtful; see the notes after them.", "substrate": {"formula": "SiGe", "space_group": "F-43m", "lattice_lengths_A": [5.53, 5.53, 5.53], "face": "(110)", "cells_in_the_ending": 1, "outer_planes_before_relaxing": "SiGe, SiGe at 2.0 Å", "on_the_relaxed_bare_face": "each element's outermost atom lies at a depth of 0.0 Å for Ge and 0.8 Å for Si", "hse06_gap_eV": 1.01, "r2scan_rvv10_gap_without_spin_orbit_coupling_eV": 0.72, "spin_orbit_coupling_included": true, "bare_ionisation_energy_eV": 5.11, "bare_electron_affinity_eV": 4.1}, "film": {"formula": "RuAs2", "space_group": "Pnnm", "lattice_lengths_A": [5.427, 6.193, 2.992], "face": "(010)", "cells_in_the_ending": 1, "outer_planes_before_relaxing": "As, Ru at 0.8 Å, As at 1.7 Å", "on_the_relaxed_bare_face": "each element's outermost atom lies at a depth of 0.0 Å for As and 1.0 Å for Ru", "note": "The lattice lengths are the unstrained crystal's, and the bare levels the strained film's.", "hse06_gap_eV": 1.0, "r2scan_rvv10_gap_without_spin_orbit_coupling_eV": 0.62, "spin_orbit_coupling_included": true, "bare_ionisation_energy_eV": 5.87, "bare_electron_affinity_eV": 4.87}, "fit": "4 cells of RuAs₂(010) on 3 of SiGe(110), with [100] along [001], in 64.9 Å² and 174 atoms; the film is strained by +1.9% and −2.0% in the plane and −0.1% along its normal", "values": {"valence_offset_eV": -0.94, "conduction_offset_eV": -0.95, "work_of_separation_J_per_m2": 2.26, "shortest_distance_across_A": 2.42, "interface_dipole_eV": -0.18, "alignment": "staggered (type II), with the lower conduction edge in RuAs₂ and the higher valence edge in SiGe"}, "standard_errors": {"valence_offset_eV": 0.2, "conduction_offset_eV": 0.2, "interface_dipole_eV": 0.2}, "definitions": {"valence_offset_eV": "The film's valence edge less the substrate's.", "conduction_offset_eV": "The film's conduction edge less the substrate's.", "work_of_separation_J_per_m2": "The energy to part the interface into two relaxed slabs, with the film still strained.", "shortest_distance_across_A": "The shortest distance between an atom of the substrate and one of the film.", "interface_dipole_eV": "How far joining raises the film's levels against the substrate's, from where a common vacuum level puts them.", "standard_errors": "Rough allowances for tied endings, a field in a slab, charge in r²SCAN's bands or a semimetal's gap on the k-mesh. They aren't statistical, and leave out the method's own error."}, "search": ["the learned potential PET-MAD, with D3's dispersion, relaxed 32 placings, and has a work of separation of 2.32 J/m² for this one", "SiGe ends, before relaxing and in one cell of its face, in SiGe, SiGe at 2.0 Å", "RuAs₂ ends, before relaxing and in one cell of its face, in As, Ru at 0.8 Å, As at 1.7 Å", "the far face of SiGe, away from the interface, is capped with hydrogen, which the count of atoms includes"], "other_endings": [], "bonding": "shortest distance across 2.42 Å (Ru–Si, the film's atom first); contacts within 1.17 times their covalent radii and 0.7 Å of both atoms' shortest: Ru–Si 6.2 per nm² at 2.42–2.98 Å, As–Ge 4.6 per nm² at 2.43–2.55 Å", "structure": {"cell_A": [[0.0, 5.53, 0.0], [-11.732, 0.0, 0.0], [0.0, 0.0, 61.44]], "symbols": "Ge Si Ge Si Ge Si Ge Si Ge Si Ge Si Ge Si Ge Si Ge Si Ge Si Ge Si Ge Si H H Ge Si Ge Si Ge Si Ge Si Ge Si Ge Si Ge Si Ge Si Ge Si Ge Si Ge Si Ge Si H H Ge Si Ge Si Ge Si Ge Si Ge Si Ge Si Ge Si Ge Si Ge Si Ge Si Ge Si Ge Si H H As Ru As As Ru As As Ru As As Ru As As Ru As As Ru As As Ru As As Ru As As Ru As As Ru As As Ru As As Ru As As Ru As As Ru As As Ru As As Ru As As Ru As As Ru As As Ru As As Ru As As Ru As As Ru As As Ru As As Ru As As Ru As As Ru As As Ru As As Ru As As Ru As As Ru As As Ru As As Ru As", "substrate_atoms": 78, "positions_from_the_learned_potential_A": [[-5.86, 2.75, 8.15], [-3.9, 1.4, 8.14], [-7.81, 0.0, 10.07], [-5.86, 4.15, 10.07], [-5.86, 2.77, 12.03], [-7.82, 1.38, 12.03], [-7.82, 0.0, 13.98], [-5.87, 4.15, 13.98], [-5.87, 2.77, 15.94], [-7.82, 1.38, 15.94], [-7.82, 5.53, 17.89], [-5.87, 4.15, 17.89], [-5.87, 2.77, 19.85], [-7.82, 1.38, 19.85], [-7.82, 0.0, 21.8], [-5.87, 4.15, 21.8], [-5.87, 2.77, 23.76], [-7.82, 1.38, 23.76], [-7.84, 5.49, 25.66], [-5.86, 4.16, 25.71], [-5.88, 2.79, 27.67], [-7.82, 1.42, 27.52], [-7.78, 5.49, 29.32], [-5.93, 4.05, 29.72], [-5.86, 3.64, 6.9], [-3.9, 0.52, 6.93], [-1.95, 2.75, 8.15], [-11.72, 1.4, 8.14], [-3.9, 0.0, 10.07], [-1.95, 4.15, 10.07], [-1.95, 2.77, 12.03], [-3.91, 1.38, 12.03], [-3.91, 0.0, 13.98], [-1.96, 4.15, 13.98], [-1.96, 2.77, 15.94], [-3.91, 1.38, 15.94], [-3.91, 5.53, 17.89], [-1.96, 4.15, 17.89], [-1.96, 2.77, 19.85], [-3.91, 1.38, 19.85], [-3.91, 0.0, 21.8], [-1.96, 4.15, 21.8], [-1.96, 2.77, 23.76], [-3.91, 1.38, 23.76], [-3.89, 5.52, 25.69], [-1.94, 4.11, 25.78], [-1.96, 2.77, 27.82], [-3.92, 1.43, 27.59], [-4.04, 5.48, 29.4], [-2.12, 4.07, 29.91], [-1.95, 3.64, 6.9], [-11.72, 0.52, 6.93], [-9.77, 2.75, 8.15], [-7.81, 1.4, 8.14], [-11.72, 0.0, 10.07], [-9.77, 4.15, 10.07], [-9.77, 2.77, 12.03], [-11.73, 1.38, 12.03], [0.0, 0.0, 13.98], [-9.78, 4.15, 13.98], [-9.78, 2.77, 15.94], [0.0, 1.38, 15.94], [0.0, 5.53, 17.89], [-9.78, 4.15, 17.89], [-9.78, 2.77, 19.85], [0.0, 1.38, 19.85], [0.0, 0.0, 21.8], [-9.78, 4.15, 21.8], [-9.78, 2.77, 23.76], [0.0, 1.38, 23.76], [-0.02, 0.01, 25.73], [-9.81, 4.12, 25.75], [-9.78, 2.74, 27.73], [-0.01, 1.35, 27.72], [-11.64, 5.33, 29.58], [-9.6, 4.01, 29.78], [-9.77, 3.64, 6.9], [-7.81, 0.52, 6.93], [-0.25, 4.13, 54.54], [-1.71, 0.35, 53.59], [-0.24, 2.22, 52.9], [-1.71, 5.01, 51.41], [-0.25, 3.19, 50.61], [-1.71, 1.39, 49.79], [-0.25, 4.14, 48.36], [-1.72, 0.44, 47.54], [-0.25, 2.26, 46.71], [-1.72, 5.03, 45.27], [-0.25, 3.2, 44.44], [-1.72, 1.38, 43.62], [-0.25, 4.14, 42.17], [-1.72, 0.44, 41.35], [-0.25, 2.26, 40.53], [-1.72, 5.03, 39.08], [-0.25, 3.2, 38.26], [-1.72, 1.38, 37.43], [-0.25, 4.17, 36.03], [-1.72, 0.45, 35.2], [-0.24, 2.28, 34.41], [-1.7, 5.02, 32.99], [-0.27, 3.19, 32.22], [-1.67, 1.36, 31.35], [-3.18, 4.13, 54.54], [-4.65, 0.35, 53.59], [-3.18, 2.22, 52.9], [-4.65, 5.01, 51.41], [-3.18, 3.19, 50.61], [-4.65, 1.39, 49.79], [-3.18, 4.14, 48.36], [-4.65, 0.44, 47.54], [-3.18, 2.26, 46.71], [-4.65, 5.03, 45.27], [-3.18, 3.2, 44.44], [-4.65, 1.38, 43.62], [-3.18, 4.14, 42.17], [-4.65, 0.44, 41.35], [-3.18, 2.26, 40.53], [-4.65, 5.03, 39.08], [-3.18, 3.2, 38.26], [-4.65, 1.38, 37.43], [-3.18, 4.15, 36.01], [-4.66, 0.42, 35.16], [-3.2, 2.27, 34.36], [-4.63, 4.97, 32.91], [-3.09, 3.21, 32.09], [-4.51, 1.36, 31.35], [-6.11, 4.13, 54.54], [-7.58, 0.35, 53.59], [-6.11, 2.22, 52.9], [-7.58, 5.01, 51.41], [-6.11, 3.19, 50.61], [-7.58, 1.39, 49.79], [-6.11, 4.14, 48.36], [-7.58, 0.44, 47.54], [-6.11, 2.26, 46.71], [-7.58, 5.03, 45.27], [-6.11, 3.2, 44.44], [-7.58, 1.38, 43.62], [-6.11, 4.14, 42.17], [-7.58, 0.44, 41.35], [-6.11, 2.26, 40.53], [-7.58, 5.03, 39.08], [-6.11, 3.2, 38.26], [-7.58, 1.38, 37.43], [-6.11, 4.13, 35.98], [-7.58, 0.41, 35.15], [-6.12, 2.25, 34.32], [-7.59, 4.94, 32.88], [-6.08, 3.14, 31.96], [-7.62, 1.35, 31.32], [-9.05, 4.13, 54.54], [-10.51, 0.35, 53.59], [-9.04, 2.22, 52.9], [-10.51, 5.01, 51.41], [-9.05, 3.19, 50.61], [-10.51, 1.39, 49.79], [-9.05, 4.14, 48.36], [-10.51, 0.44, 47.54], [-9.05, 2.26, 46.71], [-10.51, 5.03, 45.27], [-9.05, 3.2, 44.44], [-10.51, 1.38, 43.62], [-9.05, 4.14, 42.17], [-10.51, 0.44, 41.35], [-9.05, 2.26, 40.53], [-10.51, 5.03, 39.08], [-9.05, 3.2, 38.26], [-10.51, 1.38, 37.43], [-9.04, 4.13, 35.99], [-10.5, 0.43, 35.19], [-9.03, 2.25, 34.34], [-10.51, 4.96, 32.99], [-9.13, 3.14, 31.99], [-10.68, 1.31, 31.41]], "relaxed_positions_A": [[-5.86, 2.75, 8.15], [-3.9, 1.4, 8.14], [-7.81, 0.0, 10.07], [-5.86, 4.15, 10.07], [-5.86, 2.77, 12.03], [-7.82, 1.38, 12.03], [-7.82, 0.0, 13.98], [-5.87, 4.15, 13.98], [-5.87, 2.77, 15.94], [-7.82, 1.38, 15.94], [-7.82, 5.53, 17.89], [-5.87, 4.15, 17.89], [-5.87, 2.77, 19.85], [-7.82, 1.38, 19.85], [-7.82, 0.0, 21.8], [-5.87, 4.15, 21.8], [-5.87, 2.77, 23.76], [-7.82, 1.38, 23.76], [-7.82, 5.49, 25.65], [-5.84, 4.16, 25.71], [-5.85, 2.8, 27.67], [-7.78, 1.42, 27.5], [-7.74, 5.49, 29.31], [-5.91, 4.03, 29.75], [-5.86, 3.64, 6.9], [-3.9, 0.52, 6.93], [-1.95, 2.75, 8.15], [-11.72, 1.4, 8.14], [-3.9, 0.0, 10.07], [-1.95, 4.15, 10.07], [-1.95, 2.77, 12.03], [-3.91, 1.38, 12.03], [-3.91, 0.0, 13.98], [-1.96, 4.15, 13.98], [-1.96, 2.77, 15.94], [-3.91, 1.38, 15.94], [-3.91, 5.53, 17.89], [-1.96, 4.15, 17.89], [-1.96, 2.77, 19.85], [-3.91, 1.38, 19.85], [-3.91, 0.0, 21.8], [-1.96, 4.15, 21.8], [-1.96, 2.77, 23.76], [-3.91, 1.38, 23.76], [-3.87, 5.53, 25.7], [-1.93, 4.11, 25.78], [-1.93, 2.77, 27.82], [-3.9, 1.42, 27.61], [-4.01, 5.46, 29.44], [-2.05, 4.06, 29.93], [-1.95, 3.64, 6.9], [-11.72, 0.52, 6.93], [-9.77, 2.75, 8.15], [-7.81, 1.4, 8.14], [-11.72, 0.0, 10.07], [-9.77, 4.15, 10.07], [-9.77, 2.77, 12.03], [-11.73, 1.38, 12.03], [0.0, 0.0, 13.98], [-9.78, 4.15, 13.98], [-9.78, 2.77, 15.94], [0.0, 1.38, 15.94], [0.0, 5.53, 17.89], [-9.78, 4.15, 17.89], [-9.78, 2.77, 19.85], [0.0, 1.38, 19.85], [0.0, 0.0, 21.8], [-9.78, 4.15, 21.8], [-9.78, 2.77, 23.76], [0.0, 1.38, 23.76], [-0.0, 0.0, 25.71], [-9.79, 4.13, 25.74], [-9.75, 2.74, 27.71], [0.02, 1.34, 27.7], [-11.56, 5.31, 29.55], [-9.55, 4.0, 29.77], [-9.77, 3.64, 6.9], [-7.81, 0.52, 6.93], [-0.31, 4.13, 54.56], [-1.78, 0.35, 53.61], [-0.3, 2.22, 52.91], [-1.77, 5.01, 51.43], [-0.31, 3.19, 50.63], [-1.78, 1.39, 49.81], [-0.31, 4.14, 48.38], [-1.78, 0.43, 47.55], [-0.31, 2.26, 46.73], [-1.78, 5.02, 45.28], [-0.31, 3.2, 44.46], [-1.78, 1.37, 43.64], [-0.31, 4.14, 42.19], [-1.78, 0.43, 41.37], [-0.31, 2.26, 40.54], [-1.78, 5.02, 39.1], [-0.31, 3.2, 38.28], [-1.78, 1.37, 37.45], [-0.32, 4.18, 36.03], [-1.78, 0.46, 35.2], [-0.31, 2.28, 34.4], [-1.77, 5.09, 32.95], [-0.34, 3.22, 32.22], [-1.76, 1.44, 31.22], [-3.24, 4.13, 54.56], [-4.71, 0.35, 53.61], [-3.24, 2.22, 52.91], [-4.71, 5.01, 51.43], [-3.24, 3.19, 50.63], [-4.71, 1.39, 49.81], [-3.24, 4.14, 48.38], [-4.71, 0.43, 47.55], [-3.24, 2.26, 46.73], [-4.71, 5.02, 45.28], [-3.24, 3.2, 44.46], [-4.71, 1.37, 43.64], [-3.24, 4.14, 42.19], [-4.71, 0.43, 41.37], [-3.24, 2.26, 40.54], [-4.71, 5.02, 39.1], [-3.24, 3.2, 38.28], [-4.71, 1.37, 37.45], [-3.23, 4.16, 36.03], [-4.72, 0.41, 35.2], [-3.25, 2.28, 34.39], [-4.69, 4.97, 32.95], [-3.16, 3.22, 32.17], [-4.56, 1.36, 31.39], [-6.17, 4.13, 54.56], [-7.64, 0.35, 53.61], [-6.17, 2.22, 52.91], [-7.64, 5.01, 51.43], [-6.17, 3.19, 50.63], [-7.64, 1.39, 49.81], [-6.18, 4.14, 48.38], [-7.64, 0.43, 47.55], [-6.18, 2.26, 46.73], [-7.64, 5.02, 45.28], [-6.18, 3.2, 44.46], [-7.64, 1.37, 43.64], [-6.18, 4.14, 42.19], [-7.64, 0.43, 41.37], [-6.18, 2.26, 40.54], [-7.64, 5.02, 39.1], [-6.18, 3.2, 38.28], [-7.64, 1.37, 37.45], [-6.17, 4.12, 36.0], [-7.64, 0.4, 35.18], [-6.18, 2.23, 34.34], [-7.64, 4.94, 32.89], [-6.14, 3.13, 31.98], [-7.66, 1.34, 31.31], [-9.11, 4.13, 54.56], [-10.58, 0.35, 53.61], [-9.1, 2.22, 52.91], [-10.57, 5.01, 51.43], [-9.11, 3.19, 50.63], [-10.57, 1.39, 49.81], [-9.11, 4.14, 48.38], [-10.58, 0.43, 47.55], [-9.11, 2.26, 46.73], [-10.58, 5.02, 45.28], [-9.11, 3.2, 44.46], [-10.58, 1.37, 43.64], [-9.11, 4.14, 42.19], [-10.58, 0.43, 41.37], [-9.11, 2.26, 40.54], [-10.58, 5.02, 39.1], [-9.11, 3.2, 38.28], [-10.58, 1.37, 37.45], [-9.11, 4.12, 36.0], [-10.56, 0.43, 35.2], [-9.09, 2.23, 34.35], [-10.56, 4.98, 32.97], [-9.18, 3.11, 32.0], [-10.74, 1.33, 31.4]], "largest_force_eV_per_A": 0.061}, "notes_on_the_results": {"warnings": ["Alone, the slab of SiGe has states deep in its gap, as a face that isn't fully reconstructed does. Its bare levels, the dipole and the work may therefore be far from a real surface's, and so may the line-up where the crystals hardly bond.", "In r²SCAN's narrower gaps the two crystals' bands overlap, so charge that passes between them may make the offsets too small."]}, "run_times": ["structure search with the learned potential PET-MAD and D3 (174 atoms): 297 s on 16 vCPUs (AMD EPYC).", "r²SCAN+rVV10 potentials and edges of a bulk crystal in our DFT code, 2 runs (2 to 6 atoms): 3 to 9 s each on 16 vCPUs (AMD EPYC).", "HSE06 band edges of a bulk crystal in our DFT code, 2 runs (2 to 6 atoms): 4 to 8 s each on 16 vCPUs (AMD EPYC).", "r²SCAN+rVV10 relaxation of a slab in our DFT code, 3 runs (78 to 174 atoms): 177 to 2,630 s each on 16 vCPUs (Intel Xeon).", "r²SCAN+rVV10 single point of a slab in our DFT code, 3 runs (78 to 174 atoms): 93 to 742 s each on 16 vCPUs (Intel Xeon)."]}